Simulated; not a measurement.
{"material": "P6/mmm TaB₂(10-12) on P3₁21 Se(10-10)", "family": "metals on semiconductors and insulators", "design": {"substrate": "Se", "film": "TaB2", "fit": 1}, "method": "One abrupt interface between two stoichiometric slabs in vacuum, at 0 K, with the film strained to the substrate. Indices are on the axes of each space group's standard setting. Each crystal was relaxed beforehand in r²SCAN+rVV10 in VASP. The learned potential PET-MAD ranked its faces and endings, and with D3 chose the arrangement, and but for magnetic metals and some other magnets set the film's thinning and inner displacements and each slab's far face, which DFT holds as they are. r²SCAN+rVV10 in our DFT code (PAW, 480 eV, dipole correction) relaxed up to 6 Å on each side of the interface, and the same atoms of each slab alone, for up to three pairs of endings. The values are those of the pair with the highest work of separation less the cost of its two cuts, which is the potential's less what the bare slabs gain in DFT. Band edges are those of the unstrained bulk crystals in HSE06, plus any spin–orbit shift from r²SCAN in VASP, lined up by the atoms' potentials in each slab's middle, and followed to the interface along any field there.", "check_against_measurements": {"summary": "The barriers were compared with published measurements on 249 pairs, whatever face was measured and with a pair's two barriers related by its measured gap, and were 0.45 eV off for electrons and 0.53 for holes (root mean square), with the largest misses on wide gaps. Their differences between two substrates under one metal beat predicting none, though for electrons only narrowly without the gaps of over 5 eV, but those between two metals on one substrate didn't: they were 0.44 eV off against 0.38, though 70% of those measured at 0.2 eV or more had the right sign. The works were compared with those of 62 pairs, mostly from liquid drops on ceramics or glass and then raised by 28% (the median by which the solid metals' calculated surface energies exceed their liquids' measured surface tensions), and were 0.76 J/m² too high on average, most of all on nitrides, SiC and diamond, and their differences were worse than predicting none (1.04 against 0.54 J/m²). The dipole is unchecked. Where two metals' barriers were calculated to differ by 0.65 eV or more, the measured difference was typically a third of that, so a ranking of metals is the calculation's, and may not hold in real contacts. The 25 electron barriers that were calculated at 0.6 eV or less, with 1.5 eV or more for holes, were 0.5 eV too low on average. About a fifth of the library was added after this comparison: most of its magnets, ordered alloys and semimetals, every crystal of over 24 atoms, and those with Pr, Nd or a noble gas. Eleven electron barriers with those metals, seven of them Cr's, were then 0.77 eV off, or 0.43 without Cr on BN, which was 2.2 eV too low. Three more were stopped unfinished.", "properties": {"electron barrier": {"bar": "missed, with an error in a change of substrate of 0.63 eV, against a bar of 0.40 and 1.31 for predicting no change", "least_change_taken_as_resolved": "0.65 eV"}, "hole barrier": {"bar": "missed, with an error in a change of substrate of 0.80 eV, against a bar of 0.40 and 1.71 for predicting no change", "least_change_taken_as_resolved": "0.8 eV"}}, "failed": {"a barrier's change between two metals on one substrate": "an error of 0.44 eV, against a bar of 0.40 and 0.38 for predicting no change", "work of separation": "an error in a change of 1.04 J/m², against a bar of 0.45 and 0.54 for predicting no change"}}, "known_limit": "Against measurements of liquid metals on crystals with a gap, this method's works of separation did worse than predicting no change. They are those of ideal, clean faces, and can be many times the measured ones, above all on diamond, SiC and nitrides.", "warnings": ["Nothing tests how far the two crystals would react in time, or whether this interface could be grown. Other faces, endings or oxygen contents can give very different values."], "caution": "Some of these results are doubtful; see the notes after them.", "substrate": {"formula": "Se", "space_group": "P3_121", "lattice_lengths_A": [4.312, 4.312, 5.031], "face": "(10-10)", "cells_in_the_ending": 1, "outer_planes_before_relaxing": "Se, Se at 0.9 Å, Se at 1.7 Å", "hse06_gap_eV": 1.57, "r2scan_rvv10_gap_without_spin_orbit_coupling_eV": 1.09, "spin_orbit_coupling_included": true, "bare_ionisation_energy_eV": 5.42, "bare_electron_affinity_eV": 3.85}, "film": {"formula": "TaB2", "space_group": "P6/mmm", "lattice_lengths_A": [3.082, 3.082, 3.31], "face": "(10-12)", "cells_in_the_ending": 1, "outer_planes_before_relaxing": "Ta, B at 0.5 Å, B at 0.9 Å, Ta at 1.4 Å", "on_the_relaxed_bare_face": "each element's outermost atom lies at a depth of 0.0 Å for B and 0.1 Å for Ta", "note": "The lattice lengths are the unstrained crystal's, and the bare levels the strained film's.", "bare_work_function_eV": 4.26}, "fit": "7 cells of TaB₂(10-12) on 6 of Se(10-10), with [2-20-1] along [1-21-6], in 130.2 Å² and 276 atoms; the film is strained by +0.9% and −4.8% in the plane and +1.5% along its normal", "values": {"electron_barrier_eV": 0.9, "hole_barrier_eV": 0.67, "work_of_separation_J_per_m2": 2.85, "shortest_distance_across_A": 1.99, "interface_dipole_eV": -0.49}, "standard_errors": {}, "definitions": {"electron_barrier_eV": "The substrate's conduction edge less the Fermi level.", "hole_barrier_eV": "The Fermi level less the substrate's valence edge.", "work_of_separation_J_per_m2": "The energy to part the interface into two relaxed slabs, with the film still strained.", "shortest_distance_across_A": "The shortest distance between an atom of the substrate and one of the film.", "interface_dipole_eV": "How far joining raises the film's levels against the substrate's, from where a common vacuum level puts them."}, "search": ["the learned potential PET-MAD, with D3's dispersion, relaxed 32 placings of 2 pairs of endings, and has a work of separation of 3.06 J/m² for this one", "Se ends, before relaxing and in one cell of its face, in Se, Se at 0.9 Å, Se at 1.7 Å", "TaB₂ ends, before relaxing and in one cell of its face, in Ta, B at 0.5 Å, B at 0.9 Å, Ta at 1.4 Å"], "other_endings": [], "bonding": "shortest distance across 1.99 Å (B–Se, the film's atom first); contacts within 1.17 times their covalent radii and 0.7 Å of both atoms' shortest: B–Se 3.1 per nm² at 1.99–2.18 Å, Ta–Se 16.1 per nm² at 2.49–2.79 Å", "structure": {"cell_A": [[4.312, 10.062, 0.0], [-12.936, 0.0, 0.0], [0.0, 0.0, 48.0]], "symbols": "Se Se Se Se Se Se Se Se Se Se Se Se Se Se Se Se Se Se Se Se Se Se Se Se Se Se Se Se Se Se Se Se Se Se Se Se Se Se Se Se Se Se Se Se Se Se Se Se Se Se Se Se Se Se Se Se Se Se Se Se Se Se Se Se Se Se Se Se Se Se Se Se Se Se Se Se Se Se Se Se Se Se Se Se Se Se Se Se Se Se Se Se Se Se Se Se Se Se Se Se Se Se Se Se Se Se Se Se B B Ta B B Ta B B Ta B B Ta B B Ta B B Ta B B Ta B B Ta B B Ta B B Ta B B Ta B B Ta B B Ta B B Ta B B Ta B B Ta B B Ta B B Ta B B Ta B B Ta B B Ta B B Ta B B Ta B B Ta B B Ta B B Ta B B Ta B B Ta B B Ta B B Ta B B Ta B B Ta B B Ta B B Ta B B Ta B B Ta B B Ta B B Ta B B Ta B B Ta B B Ta B B Ta B B Ta B B Ta B B Ta B B Ta B B Ta B B Ta B B Ta B B Ta B B Ta B B Ta B B Ta B B Ta B B Ta B B Ta", "substrate_atoms": 108, "positions_from_the_learned_potential_A": [[-1.71, 9.96, 7.36], [-7.44, 1.6, 8.14], [-6.0, 3.26, 9.06], [-3.86, 10.05, 11.24], [-5.29, 1.68, 12.09], [-8.13, 3.35, 12.94], [-5.98, 0.0, 14.97], [-7.45, 1.68, 15.82], [-5.98, 3.35, 16.67], [-8.13, 0.0, 18.7], [-5.29, 1.68, 19.55], [-8.13, 3.35, 20.41], [-5.98, 0.0, 22.44], [-7.38, 1.76, 23.23], [-5.92, 3.42, 24.14], [-8.41, 1.3, 26.08], [-6.18, 1.71, 26.87], [-7.32, 3.7, 29.11], [-6.02, 4.93, 7.36], [-7.44, 6.63, 8.14], [-6.0, 8.29, 9.06], [-8.17, 5.02, 11.24], [-5.29, 6.71, 12.09], [-8.13, 8.39, 12.94], [-5.98, 5.03, 14.97], [-7.45, 6.71, 15.82], [-5.98, 8.39, 16.67], [-8.13, 5.03, 18.7], [-5.29, 6.71, 19.55], [-8.13, 8.39, 20.41], [-5.98, 5.03, 22.44], [-7.5, 6.72, 23.22], [-6.14, 8.42, 24.15], [-8.71, 5.6, 26.24], [-6.08, 7.4, 28.2], [-9.1, 7.75, 28.8], [2.6, 9.96, 7.36], [-3.13, 1.6, 8.14], [-1.69, 3.26, 9.06], [0.46, 10.05, 11.24], [-0.98, 1.68, 12.09], [-3.82, 3.35, 12.94], [-1.66, 0.0, 14.97], [-3.14, 1.68, 15.82], [-1.66, 3.35, 16.67], [-3.82, 0.0, 18.7], [-0.98, 1.68, 19.55], [-3.82, 3.35, 20.41], [-1.66, 0.0, 22.44], [-3.05, 1.68, 23.36], [-1.57, 3.4, 24.08], [-0.47, 9.99, 26.49], [-2.09, 0.24, 27.77], [-3.63, 3.23, 27.92], [-1.71, 4.93, 7.36], [-3.13, 6.63, 8.14], [-1.69, 8.29, 9.06], [-3.86, 5.02, 11.24], [-0.98, 6.71, 12.09], [-3.82, 8.39, 12.94], [-1.66, 5.03, 14.97], [-3.14, 6.71, 15.82], [-1.66, 8.39, 16.67], [-3.82, 5.03, 18.7], [-0.98, 6.71, 19.55], [-3.82, 8.39, 20.41], [-1.66, 5.03, 22.44], [-3.31, 6.68, 23.52], [-1.83, 8.51, 24.21], [-6.38, 5.59, 26.61], [-2.33, 6.25, 28.74], [-3.01, 9.35, 28.79], [-6.02, 9.96, 7.36], [-11.75, 1.6, 8.14], [-10.32, 3.26, 9.06], [-8.17, 10.05, 11.24], [-9.61, 1.68, 12.09], [0.49, 3.35, 12.94], [-10.29, 0.0, 14.97], [-11.76, 1.68, 15.82], [-10.29, 3.35, 16.67], [-12.44, 0.0, 18.7], [-9.61, 1.68, 19.55], [0.49, 3.35, 20.41], [-10.29, 0.0, 22.44], [-11.74, 1.68, 23.3], [-10.29, 3.35, 24.12], [0.13, 0.62, 27.14], [-10.01, 1.35, 27.95], [-0.54, 2.52, 29.11], [-10.33, 4.93, 7.36], [1.18, 6.63, 8.14], [2.62, 8.29, 9.06], [0.46, 5.02, 11.24], [-9.61, 6.71, 12.09], [0.49, 8.39, 12.94], [-10.29, 5.03, 14.97], [1.17, 6.71, 15.82], [2.65, 8.39, 16.67], [0.49, 5.03, 18.7], [-9.61, 6.71, 19.55], [0.49, 8.39, 20.41], [-10.29, 5.03, 22.44], [1.26, 6.7, 23.45], [2.68, 8.41, 24.19], [-3.46, 5.87, 25.63], [-10.44, 4.73, 27.88], [0.07, 8.15, 28.27], [-8.0, 3.6, 40.64], [-9.09, 4.86, 40.37], [-6.85, 5.37, 39.77], [-4.43, 5.93, 39.54], [-5.47, 7.2, 39.07], [-8.72, 3.43, 38.41], [-6.34, 3.98, 37.96], [-7.41, 5.24, 37.49], [-5.07, 5.78, 37.06], [-8.9, 4.89, 36.55], [-9.95, 6.15, 36.08], [-6.97, 3.82, 35.62], [-4.63, 4.37, 35.15], [-5.67, 5.64, 34.67], [-9.47, 4.75, 34.18], [-7.14, 5.29, 33.72], [-8.18, 6.57, 33.23], [-5.22, 4.23, 32.79], [-9.06, 3.33, 32.29], [-3.97, 6.02, 31.84], [-7.77, 5.14, 31.38], [-5.48, 5.67, 30.83], [-6.5, 6.93, 30.27], [-4.19, 7.45, 30.04], [-1.22, 2.16, 40.64], [-2.31, 3.42, 40.37], [-0.07, 3.93, 39.77], [-10.59, 4.49, 39.54], [1.3, 5.76, 39.07], [-1.95, 1.99, 38.41], [0.44, 2.54, 37.96], [-0.64, 3.8, 37.49], [1.71, 4.34, 37.06], [-2.12, 3.45, 36.55], [-3.17, 4.72, 36.08], [-0.19, 2.39, 35.62], [-10.78, 2.93, 35.16], [1.11, 4.2, 34.69], [-2.7, 3.31, 34.18], [-0.36, 3.86, 33.74], [-1.41, 5.14, 33.27], [-11.38, 2.8, 32.8], [-2.3, 1.88, 32.28], [-10.12, 4.59, 31.84], [-0.99, 3.74, 31.46], [1.3, 4.24, 30.86], [0.28, 5.51, 30.51], [2.53, 6.01, 30.06], [-7.38, 0.73, 40.64], [-8.47, 1.99, 40.37], [-6.23, 2.49, 39.77], [-3.82, 3.06, 39.54], [-4.86, 4.33, 39.07], [-8.11, 0.55, 38.41], [-5.72, 1.1, 37.96], [-6.8, 2.36, 37.49], [-4.45, 2.91, 37.06], [-8.28, 2.01, 36.55], [-9.33, 3.28, 36.08], [-6.35, 0.95, 35.62], [-4.01, 1.49, 35.16], [-5.05, 2.76, 34.68], [-8.86, 1.87, 34.18], [-6.52, 2.41, 33.72], [-7.57, 3.68, 33.24], [-4.61, 1.34, 32.8], [-8.45, 0.45, 32.3], [-3.35, 3.14, 31.84], [-7.15, 2.26, 31.4], [-4.86, 2.76, 30.87], [-5.84, 4.06, 30.45], [-3.61, 4.54, 30.04], [3.71, 9.35, 40.64], [-1.69, 0.55, 40.37], [-12.39, 1.05, 39.77], [-9.98, 1.62, 39.54], [-11.02, 2.89, 39.07], [2.98, 9.18, 38.41], [-7.57, 9.73, 37.96], [-0.02, 0.92, 37.49], [-10.61, 1.47, 37.06], [-1.51, 0.57, 36.55], [-2.56, 1.84, 36.08], [-8.2, 9.57, 35.62], [-10.17, 0.06, 35.16], [-11.21, 1.32, 34.68], [-2.09, 0.43, 34.17], [0.25, 0.97, 33.72], [-0.8, 2.24, 33.26], [-6.45, 9.97, 32.79], [2.65, 9.09, 32.27], [-9.51, 1.72, 31.85], [-0.37, 0.85, 31.39], [-11.05, 1.36, 30.85], [0.91, 2.66, 30.44], [-9.75, 3.15, 29.97], [-2.45, 7.91, 40.64], [-3.54, 9.17, 40.37], [-1.31, 9.68, 39.77], [-3.2, 0.18, 39.54], [-4.24, 1.45, 39.07], [-3.18, 7.74, 38.41], [-0.79, 8.29, 37.96], [-1.87, 9.55, 37.49], [-3.84, 0.03, 37.06], [-3.35, 9.2, 36.55], [-8.72, 0.4, 36.08], [-1.43, 8.14, 35.62], [0.92, 8.68, 35.15], [-0.13, 9.95, 34.68], [-3.93, 9.06, 34.18], [-1.59, 9.6, 33.73], [-6.96, 0.79, 33.25], [0.32, 8.55, 32.77], [-3.51, 7.64, 32.29], [-2.73, 0.28, 31.8], [-2.22, 9.47, 31.33], [0.04, 10.0, 30.78], [-5.28, 1.21, 30.49], [-2.95, 1.73, 29.93], [-8.61, 6.48, 40.64], [3.23, 7.74, 40.37], [-7.47, 8.24, 39.77], [-5.05, 8.81, 39.54], [-10.4, 0.01, 39.07], [-9.34, 6.3, 38.41], [-6.95, 6.85, 37.96], [-8.03, 8.11, 37.49], [-5.68, 8.66, 37.06], [-9.51, 7.76, 36.55], [2.37, 9.03, 36.08], [-7.59, 6.7, 35.62], [-5.25, 7.24, 35.15], [-6.29, 8.51, 34.68], [2.84, 7.63, 34.18], [-7.75, 8.17, 33.72], [-8.8, 9.42, 33.24], [-5.84, 7.1, 32.78], [-9.68, 6.21, 32.29], [-4.58, 8.89, 31.85], [-8.38, 8.02, 31.32], [-6.13, 8.54, 30.81], [-7.14, 9.84, 30.51], [-9.2, 0.28, 30.08], [-1.84, 5.04, 40.64], [-2.93, 6.3, 40.37], [-0.69, 6.8, 39.77], [1.73, 7.37, 39.54], [0.69, 8.64, 39.07], [-2.56, 4.86, 38.41], [-0.18, 5.41, 37.96], [-1.25, 6.67, 37.49], [1.09, 7.22, 37.06], [-2.74, 6.32, 36.55], [-3.79, 7.59, 36.08], [-0.81, 5.26, 35.62], [1.54, 5.81, 35.16], [0.49, 7.08, 34.68], [-3.32, 6.19, 34.18], [-0.97, 6.74, 33.73], [-2.02, 8.0, 33.23], [0.95, 5.68, 32.81], [-2.91, 4.76, 32.31], [2.2, 7.48, 31.84], [-1.6, 6.56, 31.35], [0.67, 7.11, 30.84], [-0.36, 8.39, 30.29], [1.92, 8.92, 29.97]], "relaxed_positions_A": [[-1.71, 9.96, 7.36], [-7.44, 1.6, 8.14], [-6.0, 3.26, 9.06], [-3.86, 10.05, 11.24], [-5.29, 1.68, 12.09], [-8.13, 3.35, 12.94], [-5.98, 0.0, 14.97], [-7.45, 1.68, 15.82], [-5.98, 3.35, 16.67], [-8.13, 0.0, 18.7], [-5.29, 1.68, 19.55], [-8.13, 3.35, 20.41], [-5.98, 0.0, 22.44], [-7.42, 1.75, 23.2], [-5.93, 3.39, 24.13], [-8.45, 1.28, 26.07], [-6.18, 1.64, 26.82], [-7.34, 3.68, 29.11], [-6.02, 4.93, 7.36], [-7.44, 6.63, 8.14], [-6.0, 8.29, 9.06], [-8.17, 5.02, 11.24], [-5.29, 6.71, 12.09], [-8.13, 8.39, 12.94], [-5.98, 5.03, 14.97], [-7.45, 6.71, 15.82], [-5.98, 8.39, 16.67], [-8.13, 5.03, 18.7], [-5.29, 6.71, 19.55], [-8.13, 8.39, 20.41], [-5.98, 5.03, 22.44], [-7.5, 6.72, 23.22], [-6.14, 8.43, 24.16], [-8.77, 5.55, 26.2], [-6.09, 7.42, 28.15], [-9.11, 7.76, 28.77], [2.6, 9.96, 7.36], [-3.13, 1.6, 8.14], [-1.69, 3.26, 9.06], [0.46, 10.05, 11.24], [-0.98, 1.68, 12.09], [-3.82, 3.35, 12.94], [-1.66, 0.0, 14.97], [-3.14, 1.68, 15.82], [-1.66, 3.35, 16.67], [-3.82, 0.0, 18.7], [-0.98, 1.68, 19.55], [-3.82, 3.35, 20.41], [-1.66, 0.0, 22.44], [-3.09, 1.68, 23.33], [-1.59, 3.41, 24.07], [-0.41, 9.98, 26.39], [-2.13, 0.26, 27.73], [-3.66, 3.22, 27.9], [-1.71, 4.93, 7.36], [-3.13, 6.63, 8.14], [-1.69, 8.29, 9.06], [-3.86, 5.02, 11.24], [-0.98, 6.71, 12.09], [-3.82, 8.39, 12.94], [-1.66, 5.03, 14.97], [-3.14, 6.71, 15.82], [-1.66, 8.39, 16.67], [-3.82, 5.03, 18.7], [-0.98, 6.71, 19.55], [-3.82, 8.39, 20.41], [-1.66, 5.03, 22.44], [-3.4, 6.66, 23.48], [-1.86, 8.48, 24.18], [-6.46, 5.58, 26.61], [-2.31, 6.22, 28.76], [-2.99, 9.38, 28.79], [-6.02, 9.96, 7.36], [-11.75, 1.6, 8.14], [-10.32, 3.26, 9.06], [-8.17, 10.05, 11.24], [-9.61, 1.68, 12.09], [0.49, 3.35, 12.94], [-10.29, 0.0, 14.97], [-11.76, 1.68, 15.82], [-10.29, 3.35, 16.67], [-12.44, 0.0, 18.7], [-9.61, 1.68, 19.55], [0.49, 3.35, 20.41], [-10.29, 0.0, 22.44], [-11.77, 1.68, 23.27], [-10.32, 3.36, 24.12], [-0.03, 0.61, 26.84], [-9.98, 1.36, 27.94], [-0.53, 2.5, 29.09], [-10.33, 4.93, 7.36], [1.18, 6.63, 8.14], [2.62, 8.29, 9.06], [0.46, 5.02, 11.24], [-9.61, 6.71, 12.09], [0.49, 8.39, 12.94], [-10.29, 5.03, 14.97], [1.17, 6.71, 15.82], [2.65, 8.39, 16.67], [0.49, 5.03, 18.7], [-9.61, 6.71, 19.55], [0.49, 8.39, 20.41], [-10.29, 5.03, 22.44], [1.24, 6.72, 23.39], [2.68, 8.43, 24.19], [-3.52, 5.78, 25.55], [-10.46, 4.71, 27.87], [0.06, 8.17, 28.2], [-7.99, 3.6, 40.66], [-9.07, 4.86, 40.39], [-6.84, 5.36, 39.8], [-4.42, 5.93, 39.57], [-5.46, 7.2, 39.09], [-8.71, 3.42, 38.44], [-6.33, 3.97, 37.99], [-7.4, 5.23, 37.52], [-5.06, 5.78, 37.09], [-8.89, 4.88, 36.57], [-9.94, 6.15, 36.11], [-6.96, 3.82, 35.65], [-4.62, 4.37, 35.16], [-5.67, 5.64, 34.7], [-9.46, 4.77, 34.19], [-7.15, 5.29, 33.72], [-8.18, 6.58, 33.22], [-5.22, 4.23, 32.82], [-9.07, 3.34, 32.3], [-3.98, 6.03, 31.85], [-7.76, 5.15, 31.4], [-5.48, 5.68, 30.84], [-6.48, 6.94, 30.24], [-4.2, 7.45, 30.05], [-1.21, 2.16, 40.66], [-2.3, 3.42, 40.39], [-0.06, 3.93, 39.8], [-10.58, 4.49, 39.57], [1.32, 5.76, 39.09], [-1.94, 1.98, 38.44], [0.45, 2.54, 37.99], [-0.62, 3.8, 37.52], [1.72, 4.34, 37.09], [-2.11, 3.45, 36.57], [-3.16, 4.71, 36.11], [-0.18, 2.38, 35.65], [-10.78, 2.93, 35.16], [1.11, 4.2, 34.7], [-2.68, 3.32, 34.19], [-0.36, 3.86, 33.73], [-1.41, 5.14, 33.26], [-11.38, 2.8, 32.84], [-2.3, 1.89, 32.28], [-10.13, 4.6, 31.84], [-1.0, 3.72, 31.44], [1.3, 4.24, 30.86], [0.28, 5.51, 30.54], [2.51, 6.03, 30.04], [-7.37, 0.72, 40.66], [-8.46, 1.98, 40.39], [-6.22, 2.49, 39.8], [-3.81, 3.05, 39.57], [-4.84, 4.32, 39.09], [-8.1, 0.55, 38.44], [-5.71, 1.1, 37.99], [-6.78, 2.36, 37.52], [-4.44, 2.9, 37.09], [-8.27, 2.01, 36.57], [-9.32, 3.27, 36.11], [-6.34, 0.95, 35.65], [-4.0, 1.5, 35.17], [-5.05, 2.76, 34.7], [-8.85, 1.87, 34.19], [-6.53, 2.42, 33.73], [-7.57, 3.69, 33.24], [-4.61, 1.34, 32.83], [-8.44, 0.45, 32.3], [-3.35, 3.15, 31.84], [-7.15, 2.26, 31.42], [-4.87, 2.77, 30.87], [-5.86, 4.07, 30.45], [-3.65, 4.54, 30.03], [3.72, 9.35, 40.66], [-1.68, 0.54, 40.39], [-12.38, 1.05, 39.8], [-9.97, 1.61, 39.57], [-11.0, 2.88, 39.09], [2.99, 9.17, 38.44], [-7.56, 9.72, 37.99], [-0.01, 0.92, 37.52], [-10.6, 1.47, 37.09], [-1.49, 0.57, 36.57], [-2.54, 1.84, 36.11], [-8.19, 9.57, 35.65], [-10.16, 0.06, 35.17], [-11.21, 1.32, 34.7], [-2.07, 0.44, 34.19], [0.25, 0.98, 33.72], [-0.8, 2.25, 33.25], [-6.46, 9.97, 32.82], [2.65, 9.09, 32.28], [-9.51, 1.72, 31.85], [-0.37, 0.86, 31.4], [-11.05, 1.37, 30.85], [0.91, 2.67, 30.44], [-9.78, 3.16, 29.99], [-2.44, 7.91, 40.66], [-3.53, 9.17, 40.39], [-1.29, 9.68, 39.8], [-3.19, 0.18, 39.57], [-4.23, 1.45, 39.09], [-3.17, 7.73, 38.44], [-0.78, 8.29, 37.99], [-1.86, 9.55, 37.52], [-3.82, 0.03, 37.09], [-3.34, 9.2, 36.57], [-8.7, 0.4, 36.11], [-1.41, 8.13, 35.65], [0.93, 8.69, 35.16], [-0.12, 9.94, 34.71], [-3.92, 9.06, 34.2], [-1.59, 9.6, 33.74], [-6.95, 0.79, 33.25], [0.32, 8.55, 32.84], [-3.51, 7.64, 32.3], [-2.74, 0.28, 31.82], [-2.22, 9.47, 31.32], [0.03, 10.01, 30.78], [-5.29, 1.22, 30.52], [-2.98, 1.73, 29.94], [-8.6, 6.47, 40.66], [3.25, 7.73, 40.39], [-7.45, 8.24, 39.8], [-5.04, 8.8, 39.57], [-10.39, 0.01, 39.09], [-9.33, 6.3, 38.44], [-6.94, 6.85, 37.99], [-8.02, 8.11, 37.52], [-5.67, 8.65, 37.09], [-9.5, 7.76, 36.57], [2.38, 9.02, 36.11], [-7.57, 6.7, 35.65], [-5.24, 7.24, 35.15], [-6.29, 8.51, 34.71], [2.87, 7.63, 34.2], [-7.75, 8.17, 33.74], [-8.8, 9.42, 33.24], [-5.84, 7.11, 32.82], [-9.67, 6.23, 32.28], [-4.58, 8.89, 31.86], [-8.38, 8.04, 31.29], [-6.12, 8.55, 30.8], [-7.13, 9.85, 30.51], [-9.21, 0.28, 30.08], [-1.83, 5.03, 40.66], [-2.91, 6.29, 40.39], [-0.68, 6.8, 39.8], [1.74, 7.36, 39.57], [0.7, 8.63, 39.09], [-2.55, 4.86, 38.44], [-0.17, 5.41, 37.99], [-1.24, 6.67, 37.52], [1.1, 7.22, 37.09], [-2.73, 6.32, 36.57], [-3.78, 7.59, 36.11], [-0.8, 5.26, 35.65], [1.55, 5.81, 35.18], [0.49, 7.08, 34.71], [-3.3, 6.2, 34.2], [-0.97, 6.74, 33.74], [-2.01, 8.0, 33.22], [0.95, 5.69, 32.82], [-2.91, 4.77, 32.3], [2.19, 7.49, 31.85], [-1.6, 6.57, 31.33], [0.66, 7.12, 30.84], [-0.36, 8.4, 30.28], [1.9, 8.92, 29.98]], "largest_force_eV_per_A": 0.034}, "notes_on_the_results": {"warnings": ["The joined cell has rearranged, moving an atom of Se in Se by 4.1 Å, and another search could end elsewhere.", "The crystals have begun to react or mix, and the values include that. These atoms have lost at least half of their shortest bonds to their own crystal, and are bonded to the other: 2 Se of Se (from Se to B) and 6 Se of Se (from Se to Ta)."]}, "run_times": ["structure search with the learned potential PET-MAD and D3 (276 atoms): 1,010 s on 16 vCPUs (AMD EPYC).", "r²SCAN+rVV10 potentials and edges of a bulk crystal in our DFT code (3 atoms): 14 s on 16 vCPUs (Intel Xeon).", "HSE06 band edges of a bulk crystal in our DFT code (3 atoms): 12 s on 16 vCPUs (AMD EPYC).", "r²SCAN+rVV10 relaxation of a slab in our DFT code, 3 runs (108 to 276 atoms): 188 to 1,583 s each on 16 vCPUs (Intel Xeon).", "r²SCAN+rVV10 single point of a slab in our DFT code (276 atoms): 596 s on 60 vCPUs (AMD EPYC).", "r²SCAN+rVV10 single point of a slab in our DFT code, 2 runs (108 to 168 atoms): 161 to 175 s each on 16 vCPUs (AMD EPYC, Intel Xeon)."]}